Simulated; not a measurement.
{"series": "Selective deposition: Mo(CO)₆ [hexacarbonylmolybdenum] on a layer of OctPO₃H₂ [octylphosphonic acid] on each surface", "what_changes": "the surface", "about": "These values are gathered from the members' own records, and the series may have further members that aren't given here. A pair of members is compared in the methods that have both. The methods disagree on it if two put it in opposite orders, each by more than any stated margin, and it's otherwise too close to tell if one is within that margin. Signs are counted likewise. A percentage is null where the mean size is within the margin. Agreement between methods doesn't show that they're right.", "quantities": [{"quantity": "the whole precursor's adsorption energy on the full layer, in eV", "methods_and_checks": ["Plane-wave PAW DFT on slabs in the DFT code. Learned potentials proposed the structures, r²SCAN+rVV10 converged them, and any other method is a single point on those. Energies have no zero-point terms. Each member has the fastest of its searched reactions, by transition-state theory at 250 °C and 10 Pa, so the sort can change along the series. A product can fall back until its by-product leaves, or until a further step uses it up, which is assumed to take a second. An H atom that splits off an arriving molecule on a metal is assumed not to return. The layer is one packing in a small periodic cell, on an ideal slab, and a missing molecule repeats in every cell. A real layer has a range of gaps, and boundaries and dirt, and can spread aside to make room. A co-reactant can also change it, as by hydrolysing a silane's remaining ligands. So these numbers don't say whether a real film grows. No barrier in a layer has been checked against a measurement. Forty cases on layers were searched again, from another seed and with twice the effort. In r²SCAN+rVV10, 76 bound states moved by 0.06 eV on average (5% of the binding), and three were lower by 0.2 to 0.9 eV. 126 reactions' tops moved by 0.15 eV (13% of their mean distance from the gas's level): 12 were lower by 0.2 to 1.3 eV, and 14 higher by 0.2 to 1.0. So the fastest rate at 250 °C moved over a hundredfold on 17 of 75 faces. Both searches share their potentials and their rules for sites, and can miss the same path. These are calculated steps on ideal slabs, and no forecast of whether or where a film grows, even where the methods agree. A rule that we built on such steps called 22 of 50 published cases of selective deposition rightly (44%), where always saying “no selectivity” gets 25."], "members": [{"member": "amorphous SiO₂ with 4.1 OH per nm²", "r²SCAN+rVV10": -0.51, "rev-vdW-DF2": -0.42, "optB88-vdW": -0.69, "HSE06-D3(BJ)": -0.52, "ωB97M-V": -0.56}, {"member": "bare TiN(100)", "r²SCAN+rVV10": -0.55, "rev-vdW-DF2": -0.32, "optB88-vdW": -0.57}]}, {"quantity": "the energy of the fastest reaction's top on the full layer, from the reactants, in eV", "methods_and_checks": ["Plane-wave PAW DFT on slabs in the DFT code. Learned potentials proposed the structures, r²SCAN+rVV10 converged them, and any other method is a single point on those. Energies have no zero-point terms. Each member has the fastest of its searched reactions, by transition-state theory at 250 °C and 10 Pa, so the sort can change along the series. A product can fall back until its by-product leaves, or until a further step uses it up, which is assumed to take a second. An H atom that splits off an arriving molecule on a metal is assumed not to return. The layer is one packing in a small periodic cell, on an ideal slab, and a missing molecule repeats in every cell. A real layer has a range of gaps, and boundaries and dirt, and can spread aside to make room. A co-reactant can also change it, as by hydrolysing a silane's remaining ligands. So these numbers don't say whether a real film grows. No barrier in a layer has been checked against a measurement. Forty cases on layers were searched again, from another seed and with twice the effort. In r²SCAN+rVV10, 76 bound states moved by 0.06 eV on average (5% of the binding), and three were lower by 0.2 to 0.9 eV. 126 reactions' tops moved by 0.15 eV (13% of their mean distance from the gas's level): 12 were lower by 0.2 to 1.3 eV, and 14 higher by 0.2 to 1.0. So the fastest rate at 250 °C moved over a hundredfold on 17 of 75 faces. Both searches share their potentials and their rules for sites, and can miss the same path. These are calculated steps on ideal slabs, and no forecast of whether or where a film grows, even where the methods agree. A rule that we built on such steps called 22 of 50 published cases of selective deposition rightly (44%), where always saying “no selectivity” gets 25."], "members": [{"member": "amorphous SiO₂ with 4.1 OH per nm²", "note": "[C₈H₁₈O₃P]* + Mo(CO)₆ → [C₈H₁₈O₃P]Mo(CO)₅* + CO, where the inhibitor's group is in square brackets. Somewhere on its path other bonds changed too, or an inhibitor was pushed up.", "r²SCAN+rVV10": 2.7, "rev-vdW-DF2": 3.02, "optB88-vdW": 2.61, "HSE06-D3(BJ)": 2.88, "ωB97M-V": 2.54}, {"member": "bare TiN(100)", "note": "[C₈H₁₈O₃P]* + Mo(CO)₆ → [C₈H₁₈O₃P]Mo(CO)₅* + CO, where the inhibitor's group is in square brackets. Its top is a constrained structure, and no saddle.", "r²SCAN+rVV10": 3.27, "rev-vdW-DF2": 3.81, "optB88-vdW": 3.4}]}, {"quantity": "the whole precursor's adsorption energy on the layer with one molecule missing, in eV", "methods_and_checks": ["Plane-wave PAW DFT on slabs in the DFT code. Learned potentials proposed the structures, r²SCAN+rVV10 converged them, and any other method is a single point on those. Energies have no zero-point terms. Each member has the fastest of its searched reactions, by transition-state theory at 250 °C and 10 Pa, so the sort can change along the series. A product can fall back until its by-product leaves, or until a further step uses it up, which is assumed to take a second. An H atom that splits off an arriving molecule on a metal is assumed not to return. The layer is one packing in a small periodic cell, on an ideal slab, and a missing molecule repeats in every cell. A real layer has a range of gaps, and boundaries and dirt, and can spread aside to make room. A co-reactant can also change it, as by hydrolysing a silane's remaining ligands. So these numbers don't say whether a real film grows. No barrier in a layer has been checked against a measurement. Forty cases on layers were searched again, from another seed and with twice the effort. In r²SCAN+rVV10, 76 bound states moved by 0.06 eV on average (5% of the binding), and three were lower by 0.2 to 0.9 eV. 126 reactions' tops moved by 0.15 eV (13% of their mean distance from the gas's level): 12 were lower by 0.2 to 1.3 eV, and 14 higher by 0.2 to 1.0. So the fastest rate at 250 °C moved over a hundredfold on 17 of 75 faces. Both searches share their potentials and their rules for sites, and can miss the same path. These are calculated steps on ideal slabs, and no forecast of whether or where a film grows, even where the methods agree. A rule that we built on such steps called 22 of 50 published cases of selective deposition rightly (44%), where always saying “no selectivity” gets 25."], "members": [{"member": "amorphous SiO₂ with 4.1 OH per nm²", "r²SCAN+rVV10": -0.48, "rev-vdW-DF2": -0.43, "optB88-vdW": -0.7, "HSE06-D3(BJ)": -0.51, "ωB97M-V": -0.54}, {"member": "bare TiN(100)", "r²SCAN+rVV10": -0.59, "rev-vdW-DF2": -0.44, "optB88-vdW": -0.7}]}, {"quantity": "the energy of the fastest reaction's top on the layer with one molecule missing, from the reactants, in eV", "methods_and_checks": ["Plane-wave PAW DFT on slabs in the DFT code. Learned potentials proposed the structures, r²SCAN+rVV10 converged them, and any other method is a single point on those. Energies have no zero-point terms. Each member has the fastest of its searched reactions, by transition-state theory at 250 °C and 10 Pa, so the sort can change along the series. A product can fall back until its by-product leaves, or until a further step uses it up, which is assumed to take a second. An H atom that splits off an arriving molecule on a metal is assumed not to return. The layer is one packing in a small periodic cell, on an ideal slab, and a missing molecule repeats in every cell. A real layer has a range of gaps, and boundaries and dirt, and can spread aside to make room. A co-reactant can also change it, as by hydrolysing a silane's remaining ligands. So these numbers don't say whether a real film grows. No barrier in a layer has been checked against a measurement. Forty cases on layers were searched again, from another seed and with twice the effort. In r²SCAN+rVV10, 76 bound states moved by 0.06 eV on average (5% of the binding), and three were lower by 0.2 to 0.9 eV. 126 reactions' tops moved by 0.15 eV (13% of their mean distance from the gas's level): 12 were lower by 0.2 to 1.3 eV, and 14 higher by 0.2 to 1.0. So the fastest rate at 250 °C moved over a hundredfold on 17 of 75 faces. Both searches share their potentials and their rules for sites, and can miss the same path. These are calculated steps on ideal slabs, and no forecast of whether or where a film grows, even where the methods agree. A rule that we built on such steps called 22 of 50 published cases of selective deposition rightly (44%), where always saying “no selectivity” gets 25."], "members": [{"member": "amorphous SiO₂ with 4.1 OH per nm²", "note": "[C₈H₁₈O₃P]* + Mo(CO)₆ → [C₈H₁₈O₃P]Mo(CO)₅* + CO, where the inhibitor's group is in square brackets. Somewhere on its path other bonds changed too, or an inhibitor was pushed up.", "r²SCAN+rVV10": 1.38, "rev-vdW-DF2": 1.59, "optB88-vdW": 1.31, "HSE06-D3(BJ)": 1.56, "ωB97M-V": 1.43}, {"member": "bare TiN(100)", "note": "[C₈H₁₈O₃P]* + Mo(CO)₆ → [C₈H₁₈O₃P]Mo(CO)₅* + CO, where the inhibitor's group is in square brackets. Its top is a constrained structure, and no saddle.", "r²SCAN+rVV10": 3.04, "rev-vdW-DF2": 3.38, "optB88-vdW": 3.02}]}]}